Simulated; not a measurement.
{"material": "Pm-3m ScPd₃(111) on Cmcm BaPdS₂(110)", "family": "metals on semiconductors and insulators", "design": {"substrate": "BaPdS2", "film": "ScPd3", "fit": 1}, "method": "One abrupt interface between two stoichiometric slabs in vacuum, at 0 K, with the film strained to the substrate. Indices are on the axes of each space group's standard setting. Each crystal was relaxed beforehand in r²SCAN+rVV10 in VASP. The learned potential PET-MAD ranked its faces and endings, and with D3 chose the arrangement, and but for magnetic metals and some other magnets set the film's thinning and inner displacements and each slab's far face, which DFT holds as they are. r²SCAN+rVV10 in our DFT code (PAW, 480 eV, dipole correction) relaxed up to 6 Å on each side of the interface, and the same atoms of each slab alone, for up to three pairs of endings. The values are those of the pair with the highest work of separation less the cost of its two cuts, which is the potential's less what the bare slabs gain in DFT. Band edges are those of the unstrained bulk crystals in HSE06, plus any spin–orbit shift from r²SCAN in VASP, lined up by the atoms' potentials in each slab's middle, and followed to the interface along any field there.", "check_against_measurements": {"summary": "The barriers were compared with published measurements on 249 pairs, whatever face was measured and with a pair's two barriers related by its measured gap, and were 0.45 eV off for electrons and 0.53 for holes (root mean square), with the largest misses on wide gaps. Their differences between two substrates under one metal beat predicting none, though for electrons only narrowly without the gaps of over 5 eV, but those between two metals on one substrate didn't: they were 0.44 eV off against 0.38, though 70% of those measured at 0.2 eV or more had the right sign. The works were compared with those of 62 pairs, mostly from liquid drops on ceramics or glass and then raised by 28% (the median by which the solid metals' calculated surface energies exceed their liquids' measured surface tensions), and were 0.76 J/m² too high on average, most of all on nitrides, SiC and diamond, and their differences were worse than predicting none (1.04 against 0.54 J/m²). The dipole is unchecked. Where two metals' barriers were calculated to differ by 0.65 eV or more, the measured difference was typically a third of that, so a ranking of metals is the calculation's, and may not hold in real contacts. The 25 electron barriers that were calculated at 0.6 eV or less, with 1.5 eV or more for holes, were 0.5 eV too low on average. About a fifth of the library was added after this comparison: most of its magnets, ordered alloys and semimetals, every crystal of over 24 atoms, and those with Pr, Nd or a noble gas. Eleven electron barriers with those metals, seven of them Cr's, were then 0.77 eV off, or 0.43 without Cr on BN, which was 2.2 eV too low. Three more were stopped unfinished.", "properties": {"electron barrier": {"bar": "missed, with an error in a change of substrate of 0.63 eV, against a bar of 0.40 and 1.31 for predicting no change", "least_change_taken_as_resolved": "0.65 eV"}, "hole barrier": {"bar": "missed, with an error in a change of substrate of 0.80 eV, against a bar of 0.40 and 1.71 for predicting no change", "least_change_taken_as_resolved": "0.8 eV"}}, "failed": {"a barrier's change between two metals on one substrate": "an error of 0.44 eV, against a bar of 0.40 and 0.38 for predicting no change", "work of separation": "an error in a change of 1.04 J/m², against a bar of 0.45 and 0.54 for predicting no change"}}, "known_limit": "Against measurements of liquid metals on crystals with a gap, this method's works of separation did worse than predicting no change. They are those of ideal, clean faces, and can be many times the measured ones, above all on diamond, SiC and nitrides.", "warnings": ["Nothing tests how far the two crystals would react in time, or whether this interface could be grown. Other faces, endings or oxygen contents can give very different values."], "caution": "Some of these results are doubtful; see the notes after them.", "substrate": {"formula": "BaPdS2", "space_group": "Cmcm", "lattice_lengths_A": [6.777, 10.667, 5.605], "face": "(110)", "cells_in_the_ending": 1, "outer_planes_before_relaxing": "BaS, S at 1.2 Å, Pd₂ at 2.0 Å, S at 2.8 Å", "on_the_relaxed_bare_face": "each element's outermost atom lies at a depth of 0.0 Å for S, 0.2 Å for Ba and 1.9 Å for Pd", "hse06_gap_eV": 1.2, "r2scan_rvv10_gap_without_spin_orbit_coupling_eV": 0.33, "spin_orbit_coupling_included": true, "bare_ionisation_energy_eV": 4.14, "bare_electron_affinity_eV": 2.94}, "film": {"formula": "ScPd3", "space_group": "Pm-3m", "lattice_lengths_A": [3.966, 3.966, 3.966], "face": "(111)", "cells_in_the_ending": 1, "outer_planes_before_relaxing": "ScPd₃, ScPd₃ at 2.3 Å", "on_the_relaxed_bare_face": "each element's outermost atom lies at a depth of 0.0 Å for Pd and 0.1 Å for Sc", "note": "The lattice lengths are the unstrained crystal's, and the bare levels the strained film's.", "bare_work_function_eV": 4.54}, "fit": "4 cells of ScPd₃(111) on 3 of BaPdS₂(110), with [10-1] along [001], in 106.2 Å² and 192 atoms; the film is strained by −0.1% and −2.4% in the plane and +1.1% along its normal", "values": {"electron_barrier_eV": -0.06, "hole_barrier_eV": 1.26, "work_of_separation_J_per_m2": 1.23, "shortest_distance_across_A": 2.3, "interface_dipole_eV": 1.66}, "standard_errors": {"electron_barrier_eV": 0.2, "hole_barrier_eV": 0.2, "interface_dipole_eV": 0.2}, "definitions": {"electron_barrier_eV": "The substrate's conduction edge less the Fermi level.", "hole_barrier_eV": "The Fermi level less the substrate's valence edge.", "work_of_separation_J_per_m2": "The energy to part the interface into two relaxed slabs, with the film still strained.", "shortest_distance_across_A": "The shortest distance between an atom of the substrate and one of the film.", "interface_dipole_eV": "How far joining raises the film's levels against the substrate's, from where a common vacuum level puts them.", "standard_errors": "Rough allowances for tied endings, a field in a slab, charge in r²SCAN's bands or a semimetal's gap on the k-mesh. They aren't statistical, and leave out the method's own error."}, "search": ["the learned potential PET-MAD, with D3's dispersion, relaxed 32 placings, and has a work of separation of 1.34 J/m² for this one", "BaPdS₂ ends, before relaxing and in one cell of its face, in BaS, S at 1.2 Å, Pd₂ at 2.0 Å, S at 2.8 Å", "ScPd₃ ends, before relaxing and in one cell of its face, in ScPd₃, ScPd₃ at 2.3 Å"], "other_endings": [], "bonding": "shortest distance across 2.30 Å (Pd–S, the film's atom first); contacts within 1.17 times their covalent radii and 0.7 Å of both atoms' shortest: Pd–S 8.5 per nm² at 2.30–2.65 Å, Sc–S 4.7 per nm² at 2.56–2.76 Å, Pd–Ba 3.8 per nm² at 2.94–3.48 Å", "structure": {"cell_A": [[5.605, 0.0, 0.0], [0.0, 18.956, 0.0], [0.0, 0.0, 48.0]], "symbols": "Ba S S Pd Pd S S Ba Ba S S Pd Pd S S Ba Ba S S Pd Pd S S Ba Ba S S Pd Pd S S Ba Ba S S Pd Pd S S Ba Ba S S Pd Pd S S Ba Ba S S Pd Pd S S Ba Ba S S Pd Pd S S Ba Ba S S Pd Pd S S Ba Ba S S Pd Pd S S Ba Ba S S Pd Pd S S Ba Ba S S Pd Pd S S Ba Sc Pd Pd Pd Sc Pd Pd Pd Sc Pd Pd Pd Sc Pd Pd Pd Sc Pd Pd Pd Sc Pd Pd Pd Sc Pd Pd Pd Sc Pd Pd Pd Sc Pd Pd Pd Sc Pd Pd Pd Sc Pd Pd Pd Sc Pd Pd Pd Sc Pd Pd Pd Sc Pd Pd Pd Sc Pd Pd Pd Sc Pd Pd Pd Sc Pd Pd Pd Sc Pd Pd Pd Sc Pd Pd Pd Sc Pd Pd Pd Sc Pd Pd Pd Sc Pd Pd Pd Sc Pd Pd Pd Sc Pd Pd Pd", "substrate_atoms": 96, "positions_from_the_learned_potential_A": [[4.21, 1.13, 6.86], [4.2, 4.35, 6.65], [1.4, 6.27, 7.68], [2.8, 4.51, 8.53], [0.01, 4.5, 8.53], [4.21, 2.8, 9.4], [1.4, 4.59, 10.48], [1.4, 1.38, 10.58], [4.2, 4.12, 12.29], [4.2, 0.94, 12.38], [1.4, 2.68, 13.48], [2.8, 0.95, 14.29], [0.0, 0.95, 14.29], [4.2, 5.54, 15.09], [1.4, 0.96, 16.19], [1.4, 4.1, 16.28], [4.2, 0.49, 18.01], [4.2, 3.63, 18.1], [1.4, 5.36, 19.2], [2.8, 3.63, 20.01], [0.0, 3.63, 20.01], [4.2, 1.9, 20.81], [1.4, 3.64, 21.92], [1.4, 0.46, 22.01], [4.13, 3.19, 23.56], [4.21, 6.26, 24.29], [1.27, 2.14, 24.77], [2.66, 0.71, 26.06], [5.4, 0.76, 26.08], [4.16, 5.58, 27.71], [1.29, 1.12, 27.94], [1.34, 4.17, 27.01], [4.21, 7.45, 6.86], [4.2, 10.67, 6.65], [1.4, 12.59, 7.68], [2.8, 10.83, 8.53], [0.01, 10.82, 8.53], [4.21, 9.11, 9.4], [1.4, 10.91, 10.48], [1.4, 7.7, 10.58], [4.2, 10.44, 12.29], [4.2, 7.26, 12.38], [1.4, 9.0, 13.48], [2.8, 7.27, 14.29], [0.0, 7.27, 14.29], [4.2, 11.86, 15.09], [1.4, 7.27, 16.19], [1.4, 10.42, 16.28], [4.2, 6.81, 18.01], [4.2, 9.95, 18.1], [1.4, 11.68, 19.2], [2.8, 9.95, 20.01], [0.0, 9.95, 20.01], [4.2, 8.22, 20.81], [1.4, 9.96, 21.92], [1.4, 6.78, 22.01], [4.24, 9.46, 23.59], [4.44, 12.58, 24.31], [1.41, 8.41, 24.79], [2.83, 7.04, 26.16], [5.58, 7.01, 26.17], [4.48, 12.08, 27.64], [1.4, 7.64, 27.92], [1.72, 10.6, 26.92], [4.21, 13.77, 6.86], [4.2, 16.99, 6.65], [1.4, 18.91, 7.68], [2.8, 17.15, 8.53], [0.01, 17.14, 8.53], [4.21, 15.43, 9.4], [1.4, 17.22, 10.48], [1.4, 14.02, 10.58], [4.2, 16.76, 12.29], [4.2, 13.58, 12.38], [1.4, 15.32, 13.48], [2.8, 13.59, 14.29], [0.0, 13.59, 14.29], [4.2, 18.18, 15.09], [1.4, 13.59, 16.19], [1.4, 16.73, 16.28], [4.2, 13.12, 18.01], [4.2, 16.27, 18.1], [1.4, 18.0, 19.2], [2.8, 16.27, 20.01], [0.0, 16.27, 20.01], [4.2, 14.54, 20.81], [1.4, 16.28, 21.92], [1.4, 13.1, 22.01], [4.26, 15.82, 23.55], [4.0, 18.95, 24.16], [1.6, 14.71, 24.73], [3.05, 13.46, 26.17], [0.2, 13.44, 26.14], [4.0, 18.18, 27.37], [1.61, 14.27, 27.87], [1.15, 16.98, 26.73], [2.6, 3.22, 41.3], [4.02, 5.59, 41.35], [5.4, 3.24, 41.34], [1.18, 5.58, 41.35], [5.4, 4.81, 39.09], [4.0, 2.44, 39.07], [2.6, 4.82, 39.07], [1.2, 2.44, 39.07], [5.4, 1.67, 36.77], [1.2, 4.04, 36.77], [2.6, 1.67, 36.77], [4.0, 4.04, 36.77], [2.6, 3.25, 34.46], [4.0, 5.62, 34.46], [5.4, 3.25, 34.46], [1.2, 5.62, 34.46], [5.39, 4.86, 32.16], [4.01, 2.49, 32.15], [2.62, 4.85, 32.17], [1.2, 2.47, 32.18], [5.35, 1.68, 29.89], [1.22, 4.08, 29.98], [5.41, 6.46, 29.81], [4.04, 4.06, 29.8], [5.4, 7.96, 41.3], [1.22, 10.32, 41.35], [2.6, 7.98, 41.34], [3.98, 10.32, 41.35], [2.6, 9.55, 39.09], [1.2, 7.18, 39.07], [5.4, 9.56, 39.07], [4.0, 7.18, 39.07], [2.6, 6.41, 36.77], [4.0, 8.78, 36.77], [5.4, 6.41, 36.77], [1.2, 8.78, 36.77], [5.4, 7.99, 34.46], [1.2, 10.36, 34.46], [2.6, 7.99, 34.46], [4.0, 10.36, 34.46], [2.59, 9.57, 32.17], [1.2, 7.2, 32.14], [5.39, 9.58, 32.18], [4.0, 7.21, 32.15], [2.66, 6.45, 29.79], [3.93, 8.83, 29.88], [2.56, 11.16, 29.95], [1.09, 8.89, 29.89], [2.6, 12.7, 41.3], [4.02, 15.06, 41.35], [5.4, 12.72, 41.34], [1.18, 15.06, 41.35], [5.4, 14.29, 39.09], [4.0, 11.92, 39.07], [2.6, 14.29, 39.07], [1.2, 11.92, 39.07], [5.4, 11.15, 36.77], [1.2, 13.52, 36.77], [2.6, 11.15, 36.77], [4.0, 13.52, 36.77], [2.6, 12.73, 34.46], [4.0, 15.1, 34.46], [5.4, 12.73, 34.46], [1.2, 15.1, 34.46], [5.39, 14.34, 32.16], [3.99, 11.97, 32.2], [2.62, 14.34, 32.18], [1.18, 11.97, 32.21], [5.32, 11.2, 29.96], [1.21, 13.47, 29.98], [5.45, 15.87, 29.85], [3.99, 13.52, 29.81], [5.4, 17.44, 41.3], [1.22, 0.85, 41.35], [2.6, 17.46, 41.34], [3.98, 0.84, 41.35], [2.6, 0.08, 39.09], [1.2, 16.66, 39.07], [5.4, 0.08, 39.07], [4.0, 16.66, 39.07], [2.6, 15.89, 36.77], [4.0, 18.26, 36.77], [5.4, 15.89, 36.77], [1.2, 18.26, 36.77], [5.4, 17.47, 34.46], [1.2, 0.88, 34.46], [2.6, 17.47, 34.46], [4.0, 0.88, 34.46], [2.61, 0.11, 32.14], [1.22, 16.72, 32.13], [5.39, 0.11, 32.13], [4.02, 16.72, 32.13], [2.66, 15.85, 29.93], [4.07, 18.22, 29.74], [2.64, 1.73, 29.87], [1.25, 18.26, 29.83]], "relaxed_positions_A": [[4.21, 1.13, 6.86], [4.2, 4.35, 6.65], [1.4, 6.27, 7.68], [2.8, 4.51, 8.53], [0.01, 4.5, 8.53], [4.21, 2.8, 9.4], [1.4, 4.59, 10.48], [1.4, 1.38, 10.58], [4.2, 4.12, 12.29], [4.2, 0.94, 12.38], [1.4, 2.68, 13.48], [2.8, 0.95, 14.29], [0.0, 0.95, 14.29], [4.2, 5.54, 15.09], [1.4, 0.96, 16.19], [1.4, 4.1, 16.28], [4.2, 0.49, 18.01], [4.2, 3.63, 18.1], [1.4, 5.36, 19.2], [2.8, 3.63, 20.01], [0.0, 3.63, 20.01], [4.2, 1.9, 20.81], [1.4, 3.64, 21.92], [1.4, 0.46, 22.01], [4.13, 3.2, 23.59], [4.19, 6.27, 24.28], [1.26, 2.15, 24.76], [2.63, 0.67, 26.01], [5.38, 0.77, 26.03], [4.12, 5.48, 27.73], [1.27, 1.07, 27.93], [1.31, 4.13, 27.05], [4.21, 7.45, 6.86], [4.2, 10.67, 6.65], [1.4, 12.59, 7.68], [2.8, 10.83, 8.53], [0.01, 10.82, 8.53], [4.21, 9.11, 9.4], [1.4, 10.91, 10.48], [1.4, 7.7, 10.58], [4.2, 10.44, 12.29], [4.2, 7.26, 12.38], [1.4, 9.0, 13.48], [2.8, 7.27, 14.29], [0.0, 7.27, 14.29], [4.2, 11.86, 15.09], [1.4, 7.27, 16.19], [1.4, 10.42, 16.28], [4.2, 6.81, 18.01], [4.2, 9.95, 18.1], [1.4, 11.68, 19.2], [2.8, 9.95, 20.01], [0.0, 9.95, 20.01], [4.2, 8.22, 20.81], [1.4, 9.96, 21.92], [1.4, 6.78, 22.01], [4.26, 9.46, 23.63], [4.51, 12.59, 24.28], [1.43, 8.39, 24.82], [2.8, 6.97, 26.19], [5.57, 7.0, 26.15], [4.6, 11.98, 27.61], [1.34, 7.56, 27.95], [1.82, 10.58, 26.97], [4.21, 13.77, 6.86], [4.2, 16.99, 6.65], [1.4, 18.91, 7.68], [2.8, 17.15, 8.53], [0.01, 17.14, 8.53], [4.21, 15.43, 9.4], [1.4, 17.22, 10.48], [1.4, 14.02, 10.58], [4.2, 16.76, 12.29], [4.2, 13.58, 12.38], [1.4, 15.32, 13.48], [2.8, 13.59, 14.29], [0.0, 13.59, 14.29], [4.2, 18.18, 15.09], [1.4, 13.59, 16.19], [1.4, 16.73, 16.28], [4.2, 13.12, 18.01], [4.2, 16.27, 18.1], [1.4, 18.0, 19.2], [2.8, 16.27, 20.01], [0.0, 16.27, 20.01], [4.2, 14.54, 20.81], [1.4, 16.28, 21.92], [1.4, 13.1, 22.01], [4.29, 15.84, 23.59], [4.0, 18.99, 24.11], [1.65, 14.74, 24.73], [3.15, 13.47, 26.11], [0.3, 13.4, 26.14], [3.98, 18.17, 27.31], [1.79, 14.23, 27.89], [1.1, 16.93, 26.82], [2.59, 3.2, 41.29], [4.01, 5.56, 41.34], [5.39, 3.22, 41.33], [1.17, 5.56, 41.34], [5.39, 4.79, 39.08], [3.99, 2.42, 39.06], [2.59, 4.8, 39.06], [1.19, 2.42, 39.06], [5.39, 1.65, 36.76], [1.19, 4.02, 36.76], [2.59, 1.65, 36.76], [3.99, 4.02, 36.76], [2.59, 3.23, 34.45], [3.99, 5.6, 34.45], [5.39, 3.23, 34.45], [1.19, 5.6, 34.45], [5.39, 4.84, 32.17], [3.99, 2.48, 32.11], [2.63, 4.84, 32.15], [1.19, 2.44, 32.16], [5.32, 1.64, 29.88], [1.19, 4.06, 29.99], [5.4, 6.46, 29.7], [4.03, 4.04, 29.76], [5.39, 7.94, 41.29], [1.2, 10.3, 41.34], [2.59, 7.96, 41.33], [3.97, 10.3, 41.34], [2.59, 9.53, 39.08], [1.19, 7.16, 39.06], [5.39, 9.53, 39.06], [3.99, 7.16, 39.06], [2.59, 6.39, 36.76], [3.99, 8.76, 36.76], [5.39, 6.39, 36.76], [1.19, 8.76, 36.76], [5.39, 7.97, 34.45], [1.19, 10.34, 34.45], [2.59, 7.97, 34.45], [3.99, 10.34, 34.45], [2.59, 9.56, 32.18], [1.19, 7.17, 32.1], [5.4, 9.56, 32.16], [4.01, 7.19, 32.11], [2.67, 6.43, 29.84], [3.93, 8.83, 29.87], [2.54, 11.16, 29.96], [1.1, 8.87, 29.87], [2.59, 12.68, 41.29], [4.01, 15.04, 41.34], [5.39, 12.7, 41.33], [1.17, 15.04, 41.34], [5.39, 14.27, 39.08], [3.99, 11.9, 39.06], [2.59, 14.27, 39.06], [1.19, 11.9, 39.06], [5.39, 11.13, 36.76], [1.19, 13.5, 36.76], [2.59, 11.13, 36.76], [3.99, 13.5, 36.76], [2.59, 12.71, 34.45], [3.99, 15.08, 34.45], [5.39, 12.71, 34.45], [1.19, 15.08, 34.45], [5.37, 14.33, 32.16], [3.99, 11.97, 32.16], [2.61, 14.31, 32.14], [1.16, 11.95, 32.2], [5.32, 11.18, 29.97], [1.16, 13.46, 29.96], [5.43, 15.85, 29.88], [3.94, 13.5, 29.68], [5.39, 17.42, 41.29], [1.2, 0.83, 41.34], [2.59, 17.43, 41.33], [3.97, 0.82, 41.34], [2.59, 0.05, 39.08], [1.19, 16.64, 39.06], [5.39, 0.06, 39.06], [3.99, 16.64, 39.06], [2.59, 15.87, 36.76], [3.99, 18.24, 36.76], [5.39, 15.87, 36.76], [1.19, 18.24, 36.76], [5.39, 17.45, 34.45], [1.19, 0.86, 34.45], [2.59, 17.45, 34.45], [3.99, 0.86, 34.45], [2.6, 0.09, 32.14], [1.2, 16.7, 32.13], [5.37, 0.09, 32.1], [3.99, 16.71, 32.13], [2.64, 15.84, 29.96], [4.02, 18.17, 29.68], [2.61, 1.71, 29.84], [1.22, 18.26, 29.84]], "largest_force_eV_per_A": 0.052}, "notes_on_the_results": {"warnings": ["The Fermi level has reached r²SCAN's own conduction band, whose carriers hold it back, so the barriers are less sure. The edges are read just behind the relaxed atoms.", "A negative barrier's size isn't reliable, since the edges were corrected after the charge had settled, and the k-mesh misses the band's extremum. It means that there is little or no barrier, and that the other is about the gap.", "The joined cell has rearranged, moving an atom of S in BaPdS₂ by 1.7 Å, and another search could end elsewhere."]}, "run_times": ["structure search with the learned potential PET-MAD and D3 (192 atoms): 413 s on 16 vCPUs (AMD EPYC).", "r²SCAN+rVV10 potentials and edges of a bulk crystal in our DFT code (8 atoms): 9 s on 16 vCPUs (Intel Xeon).", "HSE06 band edges of a bulk crystal in our DFT code (8 atoms): 12 s on 16 vCPUs (AMD EPYC).", "r²SCAN+rVV10 relaxation of a slab in our DFT code, 3 runs (96 to 192 atoms): 214 to 1,921 s each on 16 vCPUs (Intel Xeon).", "r²SCAN+rVV10 single point of a slab in our DFT code (192 atoms): 250 s on 60 vCPUs (AMD EPYC).", "r²SCAN+rVV10 single point of a slab in our DFT code, 2 runs (96 atoms): 138 to 195 s each on 16 vCPUs (Intel Xeon)."]}